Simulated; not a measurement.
{"property": "nucleation of a metal on a surface: a small cluster, flat against heaped", "metal": "Al", "atoms": 6, "substrate": "Ti(0001)", "series": ["Al clusters on Ti(0001), by the number of atoms", "Clusters of 6 atoms on Ti(0001), by the metal", "Clusters of 6 Al atoms, by the substrate"], "slab": "The slab was cut from the bulk crystal, and its lowest 32 atoms are held. Its cell has 64 atoms.", "method": "Plane-wave PAW DFT, with a dipole correction, a 3×3 k-mesh and 0.15 eV of Gaussian smearing, from which the energies are extrapolated to none. PBEsol (cutoff 420 eV) chose the structures. r²SCAN+rVV10 (450 eV) and RPBE (420 eV) relaxed those again wherever they give a value, with no wider search. Each of these has its own lattice constant, with r²SCAN+rVV10's c/a. In the DFT code each final energy had a search for lower electronic states with collinear spins, which doesn't try every magnetic order. There is no spin–orbit, zero-point or thermal term, and no vibrations were calculated. The free atom is in each method's lowest state, which needn't be the real atom's.", "search": "The learned potentials PET-MAD-S v1.6.0 and PET-OMat-S v1.0.0 (with D3) relaxed 220 random, grown and altered starts, and any that split or came within 4.3 Å of its periodic image was dropped. PBEsol at 420 eV on a 2×2 k-mesh shifted off Γ began to relax 18 of their low structures, and went on with 8, of which 4 had the full settings. A potential also chose some of the relaxations' steps, but every structure here ends on DFT's own forces (at most 0.06 eV/Å, or 0.08 in the other relaxed methods).", "definitions": "A cluster is heaped if an atom sits on top of others, or stands over 1.2 Å above one and clearly further from the slab, so an upright one counts. Any other is called flat, and can be tilted, puckered or even three-dimensional. Either may be a saddle. One under which a bond of the slab has parted counts apart, as reacted. Reactions, alloying and defects weren't searched for. But for their difference, the energies are of the lower of flat and heaped, and a positive binding is a gain.", "known_errors": "This method missed our own marks against measurements. In r²SCAN+rVV10, dimers' binding on metals had a median error of 47% (0.09 eV; always guessing the measured median gives 34%), too strong in 6 of 14, with the right sign in 10 of 11 changes over 0.1 eV. Lone atoms' binding, nearly all on metals, had a median error of 26% (0.53 eV; always guessing the measured median gives 15%), too strong in 21 of 26, with the right sign in 48 of 62 changes over 0.1 eV. Whether the flat cluster of six is the lower gave the observed wetting in 50 of 59 pairs, and wrongly said 'wets' in 9 and 'does not wet' in 0, while guessing that metals alone are wetted gets 50. No nitride, silica or passivated face was among these. A search of twice the effort from another seed, on 25 random pairs of this sort, ended over 0.1 eV lower for 8 of 129 structures and as much higher for 1 (by at most 1.2 eV, or 11% of that one's binding against free atoms). It found 6 forms that the first hadn't, and missed 3. With a denser mesh (and a metal one layer thicker) or a wider sheet, the binding per atom of 12 clusters of four against free atoms moved by at most 0.09 eV (2%). Heaped less flat moved by at most 0.11 eV (10% of its mean size), but for one case whose new search missed the lowest heap, by 2.0 eV.", "doubts": ["Some of these results are doubtful; see the notes after them."], "energies_eV": {"heaped less flat, for the whole cluster (positive if flat is lower)": {"PBEsol": 0.44, "r²SCAN+rVV10": 0.27, "RPBE": 0.48}, "binding per atom, against lone adatoms": {"PBEsol": 0.31, "r²SCAN+rVV10": 0.42, "RPBE": 0.3}, "binding of the last atom, against a lone adatom": {"PBEsol": 0.41, "r²SCAN+rVV10": 0.58, "RPBE": 0.5}, "energy per atom over the bulk metal": {"PBEsol": -0.42, "r²SCAN+rVV10": -0.34, "RPBE": -0.4}, "binding per atom, against free atoms": {"PBEsol": 4.23, "r²SCAN+rVV10": 4.08, "RPBE": 3.55}, "binding against two clusters, of 4 and 2 atoms": {"PBEsol": 0.63, "r²SCAN+rVV10": 0.84, "RPBE": 0.77}, "binding against two clusters, of 3 and 3 atoms": {"PBEsol": 0.63, "r²SCAN+rVV10": 0.93, "RPBE": 0.72}}, "agreement_on_the_sign": {"heaped less flat, for the whole cluster (positive if flat is lower)": "all 3 methods agree", "binding per atom, against lone adatoms": "all 3 methods agree"}, "reacted_over_the_lowest_intact_in_PBEsol_eV": -0.44, "structures_in_PBEsol": {"surface_cell_ang": [[11.6, 0.0], [5.8, 10.05]], "flat": {"shape": "planar", "raised_atoms": 0, "distances_between_neighbours_ang": [2.68, 2.69, 2.69, 2.69, 2.7, 2.7, 2.78, 2.78, 2.78], "each_atom's_nearest_in_the_slab_ang": ["Ti 2.81, Ti 2.82, Ti 2.82", "Ti 2.82, Ti 2.82, Ti 2.82", "Ti 2.70, Ti 2.71, Ti 2.81", "Ti 2.70, Ti 2.71, Ti 2.80", "Ti 2.81, Ti 2.82, Ti 2.83", "Ti 2.70, Ti 2.70, Ti 2.81"], "heights_over_the_clean_slab's_highest_atom_but_H_ang": [2.24, 2.24, 2.16, 2.16, 2.24, 2.17], "largest_move_of_a_slab_atom_but_H_ang": 0.12, "atoms'_Hirshfeld_moments_muB": [0.0, 0.0, 0.0, 0.0, 0.0, 0.0], "moment_of_the_cell_muB": 11.0, "work_function_eV": 4.34, "binding_within_the_cluster_lifted_off_and_frozen_eV": 11.81, "binding_of_that_frozen_cluster_to_the_slab_eV": 13.59, "distance_to_its_periodic_image_ang": 6.2, "atoms_from_its_middle_ang": ["Al 0.00 -1.61 0.04", "Al 1.39 0.80 0.04", "Al 2.69 -1.55 -0.04", "Al 0.01 3.10 -0.04", "Al -1.39 0.80 0.04", "Al -2.70 -1.55 -0.04"], "nearest_slab_atoms_ang": ["Ti 2.90 0.02 -2.22", "Ti 1.48 2.49 -2.22", "Ti -2.92 0.03 -2.21", "Ti -1.43 -2.55 -2.20", "Ti 1.41 -2.55 -2.20", "Ti -1.49 2.50 -2.21", "Ti -0.01 4.94 -2.16", "Ti 4.28 -2.49 -2.15", "Ti -0.01 -0.01 -2.27", "Ti -4.29 -2.48 -2.15"]}, "heaped": {"shape": "three-dimensional", "raised_atoms": 1, "distances_between_neighbours_ang": [2.61, 2.63, 2.65, 2.69, 2.69, 2.71, 2.71, 2.73, 2.8, 2.83], "each_atom's_nearest_in_the_slab_ang": ["Ti 2.68, Ti 2.69, Ti 2.90", "Ti 2.66, Ti 2.71, Ti 2.93", "Ti 2.66, Ti 2.71", "Ti 3.28", "Ti 2.66, Ti 2.72, Ti 2.96, Ti 3.05", "Ti 2.67, Ti 2.70, Ti 3.04"], "heights_over_the_clean_slab's_highest_atom_but_H_ang": [2.0, 2.06, 2.21, 3.37, 1.99, 2.24], "largest_move_of_a_slab_atom_but_H_ang": 0.4, "atoms'_Hirshfeld_moments_muB": [0.0, 0.0, 0.0, 0.0, 0.0, 0.0], "moment_of_the_cell_muB": 10.9, "work_function_eV": 4.24, "binding_within_the_cluster_lifted_off_and_frozen_eV": 12.07, "binding_of_that_frozen_cluster_to_the_slab_eV": 12.89, "distance_to_its_periodic_image_ang": 7.2, "atoms_from_its_middle_ang": ["Al 1.85 1.32 -0.31", "Al 1.86 -1.40 -0.25", "Al -0.68 2.28 -0.10", "Al -0.01 0.02 1.06", "Al -2.34 0.01 -0.32", "Al -0.69 -2.24 -0.07"], "nearest_slab_atoms_ang": ["Ti 2.38 -0.10 -2.52", "Ti -2.25 2.25 -2.24", "Ti -3.85 -0.11 -2.51", "Ti -2.21 -2.34 -2.26", "Ti 0.70 2.56 -2.42", "Ti 0.70 -2.68 -2.34", "Ti -0.37 -0.09 -2.20", "Ti 3.60 2.49 -2.31", "Ti 3.56 -2.64 -2.30", "Ti -0.88 4.75 -2.10"]}, "reacted": {"shape": "three-dimensional", "distances_between_neighbours_ang": [2.62, 2.63, 2.69, 2.7, 2.7], "each_atom's_nearest_in_the_slab_ang": ["Ti 2.75, Ti 2.76, Ti 2.77, Ti 2.77, Ti 2.78, Ti 2.79", "Ti 2.65, Ti 2.67, Ti 2.93, Ti 2.99", "Ti 2.66, Ti 2.77, Ti 2.83, Ti 3.01", "Ti 2.76, Ti 2.78, Ti 2.92", "Ti 2.75, Ti 2.76, Ti 2.78, Ti 2.84", "Ti 2.71, Ti 2.78, Ti 2.80, Ti 2.81"], "heights_over_the_clean_slab's_highest_atom_but_H_ang": [0.02, 2.01, 2.26, 2.09, 2.21, 2.1], "slab_bonds_parted": {"Ti–Ti": 7}, "largest_move_of_a_slab_atom_but_H_ang": 2.81, "atoms'_Hirshfeld_moments_muB": [0.0, 0.0, 0.0, 0.0, 0.0, 0.0], "moment_of_the_cell_muB": 10.7, "work_function_eV": 4.25, "distance_to_its_periodic_image_ang": 6.0, "atoms_from_its_middle_ang": ["Al -1.50 1.17 -1.76", "Al 2.02 2.51 0.22", "Al 2.75 -0.01 0.48", "Al -2.90 0.41 0.31", "Al -1.53 -1.90 0.43", "Al 1.15 -2.18 0.32"], "nearest_slab_atoms_ang": ["Ti 2.88 3.79 -1.93", "Ti 2.79 -1.40 -1.79", "Ti 1.26 1.09 -1.90", "Ti -0.13 -1.23 -1.86", "Ti -2.91 2.05 -3.96", "Ti 0.02 0.38 0.41", "Ti -3.01 -1.31 -1.85", "Ti -0.12 2.04 -4.01", "Ti -4.41 1.17 -1.90", "Ti -1.55 -0.44 -4.04", "Ti 1.41 -3.91 -1.87", "Ti -2.94 3.60 -1.67", "Ti 4.12 1.24 -1.66", "Ti 0.00 3.59 -1.70", "Ti -1.45 -3.79 -1.69"]}}, "lone_adatom": {"binding_against_the_free_atom_eV": {"PBEsol": 3.92, "r²SCAN+rVV10": 3.66, "RPBE": 3.26}, "in_PBEsol": {"each_atom's_nearest_in_the_slab_ang": ["Ti 2.60, Ti 2.67, Ti 2.67"], "heights_over_the_clean_slab's_highest_atom_but_H_ang": [1.96], "largest_move_of_a_slab_atom_but_H_ang": 0.18, "atoms'_Hirshfeld_moments_muB": [0.0], "moment_of_the_cell_muB": 14.7, "work_function_eV": 4.37}}, "free_atom's_unpaired_electrons": {"PBEsol": 1.0, "r²SCAN+rVV10": 1.0, "RPBE": 1.0}, "bulk_metal_cohesive_energy_eV": {"PBEsol": 3.81, "r²SCAN+rVV10": 3.74, "RPBE": 3.16}, "clean_slab_in_PBEsol": {"work_function_eV": 4.47}, "other_runs": "Those of the lone adatom, the clean slab and the other references are in this pair's record of two atoms, and each smaller cluster's in its own.", "notes_on_the_results": {"doubts": ["With 4, 5 and 6 Al a learned potential gave a lower structure that came too near its periodic image, such as an endless chain, so a larger cell may hold a lower and longer shape.", "With 6 Al a reacted structure lies lower in PBEsol, so the intact ones that the energies use are only metastable.", "The program questioned the state or energy of the lone adatom in PBEsol (unconfirmed_state), the flat cluster of 5 in PBEsol (unconfirmed_state), the heaped cluster of 5 in PBEsol (unconfirmed_state), the flat cluster in PBEsol (unconfirmed_state), the heaped cluster in PBEsol (unconfirmed_state) and the clean slab in PBEsol (unconfirmed_state).", "The clean slab is magnetic in PBEsol, r²SCAN+rVV10 and RPBE, which may be an artefact, and the energies there include whatever of that magnetism the metal quenches."]}, "run_times": ["search for a cluster's structures on the learned potential PET-MAD-S v1.6.0 (70 atoms): 464 s on 8 vCPUs (Intel Xeon).", "search for a cluster's structures on the learned potential PET-OMat-S v1.0.0 (70 atoms): 340 s on 8 vCPUs (AMD EPYC).", "PBEsol points of a first look at a cluster (first steps chosen on PET-MAD-S v1.6.0, corrected to them), in the DFT code, 7 runs (70 atoms): 143 to 241 s each on 8 vCPUs (AMD EPYC, Intel Xeon).", "PBEsol points of a first look at a cluster (first steps chosen on PET-OMat-S v1.0.0, corrected to them), in the DFT code, 11 runs (70 atoms): 153 to 968 s each on 8 vCPUs (AMD EPYC, Intel Xeon).", "PBEsol points that relax a cluster (first steps chosen on PET-OMat-S v1.0.0, corrected to them), in the DFT code, 2 runs (70 atoms): 189 to 262 s each on 8 vCPUs (AMD EPYC, Intel Xeon).", "PBEsol points that relax a cluster (first steps chosen on PET-MAD-S v1.6.0, corrected to them), in the DFT code, 2 runs (70 atoms): 323 to 628 s each on 8 vCPUs (Intel Xeon).", "PBEsol points that relax a cluster, with the search for lower states (first steps chosen on PET-OMat-S v1.0.0, corrected to them), in the DFT code, 2 runs (70 atoms): 2,033 to 2,317 s each on 16 vCPUs (Intel Xeon).", "PBEsol points that relax a cluster, with the search for lower states (first steps chosen on PET-MAD-S v1.6.0, corrected to them), in the DFT code, 2 runs (70 atoms): 1,093 to 1,592 s each on 16 vCPUs (AMD EPYC).", "r²SCAN+rVV10 points that relax a cluster, with the search for lower states (first steps chosen on PET-OMat-S v1.0.0, corrected to them), in the DFT code (70 atoms): 1,180 s on 16 vCPUs (Intel Xeon).", "RPBE points that relax a cluster, with the search for lower states (first steps chosen on PET-OMat-S v1.0.0, corrected to them), in the DFT code (70 atoms): 758 s on 16 vCPUs (Intel Xeon).", "PBEsol single points of a cluster lifted off its slab, with the search for lower states, in the DFT code, 2 runs (6 atoms): 86 to 113 s each on 8 vCPUs (AMD EPYC 9755).", "r²SCAN+rVV10 points that relax a cluster, with the search for lower states (first steps chosen on PET-MAD-S v1.6.0, corrected to them), in the DFT code (70 atoms): 1,554 s on 16 vCPUs (Intel Xeon).", "RPBE points that relax a cluster, with the search for lower states (first steps chosen on PET-MAD-S v1.6.0, corrected to them), in the DFT code (70 atoms): 890 s on 16 vCPUs (Intel Xeon)."]}